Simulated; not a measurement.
{"series": "Defects between the sites in silicon, at the charge +3", "what_changes": "the guest", "about": "These values are gathered from the members' own records, and the series may have further members that aren't given here. A pair of members is compared in the methods that have both. The methods disagree on it if two put it in opposite orders, each by more than any stated margin, and it's otherwise too close to tell if one is within that margin. Signs are counted likewise. A percentage is null where the mean size is within the margin. Agreement between methods doesn't show that they're right.", "quantities": [{"quantity": "the relaxation volume with the Fermi level tied to the conduction band's edge, in Å³", "methods_and_checks": ["Plane-wave PAW DFT, from supercells' stresses, with each method on its own lattice. Against measurements, and as a share of their mean size, HSE06 missed the volumes of 12 dopants in Si, Ge, GaAs and diamond by 20% on average, the pressure shifts of 16 levels in Si, Ge, GaAs and InP by 19%, and the traceless dipoles of 6 defects in Si and diamond by 26%, with every clear sign right. Most of those levels' shifts are largely the band's own. No other host was checked, and so no oxide or nitride."], "members": [{"member": "an interstitial Sc", "HSE06": 9.4, "DD-r²SCAN": 9.9, "r²SCAN": 9.7}, {"member": "an interstitial Y", "HSE06": 19.2, "DD-r²SCAN": 20.0, "r²SCAN": 20.0}], "agreement": {"margin": 0.7, "all methods": {"on_each_member's_sign": {"agree": 2, "disagree": 0}, "on_each_pair's_order": {"agree": 1, "disagree": 0}}, "DD-r²SCAN against HSE06": {"on_each_member's_sign": {"agree": 2, "disagree": 0}, "on_each_pair's_order": {"agree": 1, "disagree": 0}, "mean_difference": 0.65, "mean_absolute_difference_as_percent_of_the_mean_size": 4.5, "mean_absolute_difference_in_changes_between_members_as_percent_of_their_mean_size": 3.1}, "r²SCAN against HSE06": {"on_each_member's_sign": {"agree": 2, "disagree": 0}, "on_each_pair's_order": {"agree": 1, "disagree": 0}, "mean_difference": 0.55, "mean_absolute_difference_as_percent_of_the_mean_size": 3.8, "mean_absolute_difference_in_changes_between_members_as_percent_of_their_mean_size": 5.1}}}]}